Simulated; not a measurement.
{"material": "P-31m PbSb₂O₆(10-12) on P6₃mc GaN(11-20)", "family": "junctions of semiconductors and insulators", "design": {"substrate": "GaN", "film": "PbSb2O6", "fit": 1}, "method": "One abrupt interface between two stoichiometric slabs in vacuum, at 0 K, with the film strained to the substrate. Indices are on the axes of each space group's standard setting. Each crystal was relaxed beforehand in r²SCAN+rVV10 in VASP. The learned potential PET-MAD ranked its faces and endings, and with D3 chose the arrangement, and but for magnetic metals and some other magnets set the film's thinning and inner displacements and each slab's far face, which DFT holds as they are. r²SCAN+rVV10 in our DFT code (PAW, 480 eV, dipole correction) relaxed up to 6 Å on each side of the interface, and the same atoms of each slab alone, for up to three pairs of endings. The values are those of the pair with the highest work of separation less the cost of its two cuts, which is the potential's less what the bare slabs gain in DFT. Band edges are those of the unstrained bulk crystals in HSE06, plus any spin–orbit shift from r²SCAN in VASP, lined up by the atoms' potentials in each slab's middle, and followed to the interface along any field there.", "check_against_measurements": {"summary": "The valence offsets were compared with published measurements on 103 pairs, whatever face was measured, and the conduction offsets on 40, many of them derived from measured gaps. They were 0.91 and 0.93 eV off (root mean square). Half of the valence offsets were within 0.38 eV, but 19 missed by over 1 eV, and the worst by 3.9 eV. Sorted afterwards, those with a face that is said to be made neutral by a partly filled plane, or with a warning of a field, did no better than predicting no change, and those with a gap of over 6 eV were about 1.2 eV off. The work and the dipole are unchecked. About a fifth of the library was added after this comparison: most of its magnets, ordered alloys and semimetals, every crystal of over 24 atoms, and those with Pr, Nd or a noble gas.", "properties": {"valence offset": {"bar": "missed, with a mean error in a change of 0.92 eV, against a bar of 0.35 and 1.76 for predicting no change", "least_change_taken_as_resolved": "0.95 eV"}, "conduction offset": {"bar": "missed, with a mean error in a change of 0.70 eV, against a bar of 0.35 and 1.42 for predicting no change", "least_change_taken_as_resolved": "0.95 eV"}}}, "warnings": ["Nothing tests how far the two crystals would react in time, or whether this interface could be grown. Other faces, endings or oxygen contents can give very different values."], "caution": "Some of these results are doubtful; see the notes after them.", "substrate": {"formula": "GaN", "space_group": "P6_3mc", "lattice_lengths_A": [3.182, 3.182, 5.183], "face": "(11-20)", "cells_in_the_ending": 1, "outer_planes_before_relaxing": "Ga₂N₂, Ga₂N₂ at 1.6 Å", "on_the_relaxed_bare_face": "each element's outermost atom lies at a depth of 0.0 Å for N and 0.2 Å for Ga", "hse06_gap_eV": 3.2, "r2scan_rvv10_gap_without_spin_orbit_coupling_eV": 2.32, "spin_orbit_coupling_included": true, "bare_ionisation_energy_eV": 6.62, "bare_electron_affinity_eV": 3.42}, "film": {"formula": "PbSb2O6", "space_group": "P-31m", "lattice_lengths_A": [5.313, 5.313, 5.35], "face": "(10-12)", "cells_in_the_ending": 1, "outer_planes_before_relaxing": "SbO, O at 0.5 Å, PbO₂ at 1.0 Å, SbO at 1.6 Å", "on_the_relaxed_bare_face": "each element's outermost atom lies at a depth of 0.0 Å for O, 0.7 Å for Sb and 1.1 Å for Pb", "note": "The lattice lengths are the unstrained crystal's, and the bare levels the strained film's.", "hse06_gap_eV": 3.21, "r2scan_rvv10_gap_without_spin_orbit_coupling_eV": 2.53, "spin_orbit_coupling_included": true, "bare_ionisation_energy_eV": 7.32, "bare_electron_affinity_eV": 4.1}, "fit": "1 cell of PbSb₂O₆(10-12) on 2 of GaN(11-20), with [1-210] along [0001], in 57.1 Å² and 168 atoms; the film is strained by +3.6% and −2.5% in the plane and −0.2% along its normal", "values": {"valence_offset_eV": -1.31, "conduction_offset_eV": -1.3, "work_of_separation_J_per_m2": 1.51, "shortest_distance_across_A": 1.94, "interface_dipole_eV": -0.62, "alignment": "staggered (type II), with the lower conduction edge in PbSb₂O₆ and the higher valence edge in GaN"}, "standard_errors": {}, "definitions": {"valence_offset_eV": "The film's valence edge less the substrate's.", "conduction_offset_eV": "The film's conduction edge less the substrate's.", "work_of_separation_J_per_m2": "The energy to part the interface into two relaxed slabs, with the film still strained.", "shortest_distance_across_A": "The shortest distance between an atom of the substrate and one of the film.", "interface_dipole_eV": "How far joining raises the film's levels against the substrate's, from where a common vacuum level puts them."}, "search": ["the learned potential PET-MAD, with D3's dispersion, relaxed 32 placings, and has a work of separation of 1.54 J/m² for this one", "GaN ends, before relaxing and in one cell of its face, in Ga₂N₂, Ga₂N₂ at 1.6 Å", "PbSb₂O₆ ends, before relaxing and in one cell of its face, in SbO, O at 0.5 Å, PbO₂ at 1.0 Å, SbO at 1.6 Å"], "other_endings": [], "bonding": "shortest distance across 1.94 Å (O–Ga, the film's atom first); contacts within 1.17 times their covalent radii and 0.7 Å of both atoms' shortest: O–Ga 5.3 per nm² at 1.94–2.01 Å, Sb–N 1.8 per nm² at 2.00 Å", "structure": {"cell_A": [[5.183, 0.0, 0.0], [0.0, 11.024, 0.0], [0.0, 0.0, 50.4]], "symbols": "Ga Ga N N Ga Ga N N Ga Ga N N Ga Ga N N Ga Ga N N Ga Ga N N Ga Ga N N Ga Ga N N Ga Ga N N Ga Ga N N Ga Ga N N Ga Ga N N Ga Ga N N Ga Ga N N Ga Ga N N Ga Ga N N Ga Ga N N Ga Ga N N Ga Ga N N Ga Ga N N Ga Ga N N Ga Ga N N Ga Ga N N Ga Ga N N O Sb O O Pb O O Sb O O Sb O O Pb O O Sb O O Sb O O Pb O O Sb O O Sb O O Pb O O Sb O O Sb O O Pb O O Sb O O Sb O O Pb O O Sb O O Sb O O Pb O O Sb O O Sb O O Pb O O Sb O", "substrate_atoms": 96, "positions_from_the_learned_potential_A": [[5.06, 0.73, 6.84], [2.46, 4.78, 6.84], [3.25, 0.93, 6.61], [0.66, 4.57, 6.61], [5.18, 3.65, 8.16], [2.59, 1.86, 8.16], [3.23, 3.68, 8.2], [0.64, 1.84, 8.2], [5.18, 0.91, 9.82], [2.59, 4.6, 9.82], [3.22, 0.93, 9.79], [0.63, 4.58, 9.79], [5.18, 3.67, 11.38], [2.59, 1.84, 11.38], [3.23, 3.67, 11.38], [0.64, 1.84, 11.38], [5.18, 0.92, 12.97], [2.59, 4.59, 12.97], [3.23, 0.92, 12.97], [0.64, 4.59, 12.97], [5.18, 3.67, 14.56], [2.59, 1.84, 14.56], [3.23, 3.67, 14.56], [0.64, 1.84, 14.56], [5.18, 0.92, 16.16], [2.59, 4.59, 16.16], [3.23, 0.92, 16.16], [0.64, 4.59, 16.16], [5.18, 3.67, 17.75], [2.59, 1.84, 17.75], [3.23, 3.67, 17.75], [0.64, 1.84, 17.75], [5.18, 0.92, 19.34], [2.59, 4.6, 19.33], [3.23, 0.93, 19.34], [0.64, 4.59, 19.33], [0.02, 3.67, 20.93], [2.59, 1.84, 20.95], [3.24, 3.68, 20.92], [0.64, 1.83, 20.9], [0.02, 0.93, 22.53], [2.6, 4.68, 22.45], [3.25, 0.91, 22.55], [0.67, 4.59, 22.51], [0.08, 3.57, 24.08], [2.54, 1.88, 24.07], [3.32, 3.75, 23.98], [0.68, 1.79, 24.04], [5.06, 6.24, 6.84], [2.46, 10.3, 6.84], [3.25, 6.45, 6.61], [0.66, 10.09, 6.61], [5.18, 9.17, 8.16], [2.59, 7.37, 8.16], [3.23, 9.19, 8.2], [0.64, 7.35, 8.2], [5.18, 6.42, 9.82], [2.59, 10.11, 9.82], [3.22, 6.44, 9.79], [0.63, 10.09, 9.79], [5.18, 9.19, 11.38], [2.59, 7.35, 11.38], [3.23, 9.19, 11.38], [0.64, 7.35, 11.38], [5.18, 6.43, 12.97], [2.59, 10.11, 12.97], [3.23, 6.43, 12.97], [0.64, 10.11, 12.97], [5.18, 9.19, 14.56], [2.59, 7.35, 14.56], [3.23, 9.19, 14.56], [0.64, 7.35, 14.56], [5.18, 6.43, 16.16], [2.59, 10.11, 16.16], [3.23, 6.43, 16.16], [0.64, 10.11, 16.16], [5.18, 9.19, 17.75], [2.59, 7.35, 17.75], [3.23, 9.19, 17.75], [0.64, 7.35, 17.75], [5.18, 6.42, 19.33], [2.59, 10.11, 19.35], [3.23, 6.43, 19.33], [0.64, 10.11, 19.32], [0.0, 9.18, 20.89], [2.58, 7.37, 20.92], [3.23, 9.21, 20.94], [0.64, 7.35, 20.88], [0.01, 6.42, 22.51], [2.58, 10.11, 22.58], [3.25, 6.48, 22.5], [0.64, 10.12, 22.49], [5.05, 9.0, 23.84], [2.52, 7.42, 24.07], [3.23, 9.23, 24.19], [0.67, 7.4, 23.95], [0.92, 0.77, 43.79], [0.77, 2.59, 43.08], [5.11, 4.18, 43.53], [4.06, 9.94, 42.96], [0.44, 6.47, 42.63], [2.5, 3.06, 42.61], [1.44, 8.95, 42.4], [0.47, 10.72, 42.14], [5.13, 1.62, 41.58], [3.73, 7.36, 41.5], [3.09, 9.32, 41.37], [2.12, 0.02, 41.07], [1.4, 5.92, 40.58], [3.04, 2.33, 40.48], [4.71, 10.05, 40.47], [4.02, 4.93, 40.01], [3.07, 6.66, 39.72], [2.44, 8.53, 39.63], [1.1, 3.39, 39.11], [0.45, 5.26, 38.9], [4.69, 7.01, 38.63], [4.03, 1.8, 38.24], [0.47, 9.44, 38.16], [2.08, 6.06, 38.07], [1.42, 0.82, 37.68], [0.47, 2.57, 37.4], [5.02, 4.47, 37.19], [3.68, 10.28, 36.81], [3.05, 1.16, 36.6], [2.1, 2.91, 36.32], [1.44, 8.7, 35.93], [3.06, 5.32, 35.85], [4.67, 1.94, 35.76], [4.02, 7.73, 35.37], [3.06, 9.47, 35.09], [2.43, 0.35, 34.88], [1.09, 6.16, 34.51], [0.46, 8.06, 34.3], [4.69, 9.81, 34.02], [4.03, 4.58, 33.62], [0.47, 1.2, 33.54], [2.08, 8.84, 33.46], [1.42, 3.61, 33.06], [0.47, 5.35, 32.78], [5.02, 7.25, 32.57], [3.68, 2.04, 32.2], [3.05, 3.94, 31.99], [2.1, 5.69, 31.71], [1.44, 0.46, 31.31], [3.06, 8.1, 31.23], [4.67, 4.72, 31.15], [4.01, 10.54, 30.76], [3.05, 1.24, 30.47], [2.39, 3.14, 30.26], [1.04, 8.98, 29.93], [0.46, 10.89, 29.69], [4.69, 1.62, 29.41], [4.07, 7.23, 29.09], [0.42, 4.06, 28.99], [2.1, 0.56, 28.82], [1.44, 6.42, 28.46], [0.46, 8.15, 28.23], [4.97, 10.07, 27.98], [3.35, 4.74, 27.55], [3.09, 6.78, 27.4], [2.14, 8.56, 27.25], [0.73, 4.2, 25.77], [3.11, 10.67, 26.58], [4.68, 7.63, 26.63], [2.92, 2.15, 26.0], [2.63, 4.1, 25.83], [2.73, 6.18, 25.56]], "relaxed_positions_A": [[5.06, 0.73, 6.84], [2.46, 4.78, 6.84], [3.25, 0.93, 6.61], [0.66, 4.57, 6.61], [5.18, 3.65, 8.16], [2.59, 1.86, 8.16], [3.23, 3.68, 8.2], [0.64, 1.84, 8.2], [5.18, 0.91, 9.82], [2.59, 4.6, 9.82], [3.22, 0.93, 9.79], [0.63, 4.58, 9.79], [5.18, 3.67, 11.38], [2.59, 1.84, 11.38], [3.23, 3.67, 11.38], [0.64, 1.84, 11.38], [5.18, 0.92, 12.97], [2.59, 4.59, 12.97], [3.23, 0.92, 12.97], [0.64, 4.59, 12.97], [5.18, 3.67, 14.56], [2.59, 1.84, 14.56], [3.23, 3.67, 14.56], [0.64, 1.84, 14.56], [5.18, 0.92, 16.16], [2.59, 4.59, 16.16], [3.23, 0.92, 16.16], [0.64, 4.59, 16.16], [5.18, 3.67, 17.75], [2.59, 1.84, 17.75], [3.23, 3.67, 17.75], [0.64, 1.84, 17.75], [5.18, 0.92, 19.33], [2.59, 4.6, 19.33], [3.23, 0.93, 19.35], [0.64, 4.59, 19.34], [0.02, 3.67, 20.93], [2.59, 1.84, 20.94], [3.24, 3.68, 20.93], [0.64, 1.83, 20.91], [0.02, 0.92, 22.53], [2.6, 4.68, 22.45], [3.25, 0.91, 22.56], [0.66, 4.59, 22.53], [0.08, 3.56, 24.09], [2.54, 1.88, 24.06], [3.32, 3.74, 23.99], [0.68, 1.79, 24.04], [5.06, 6.24, 6.84], [2.46, 10.3, 6.84], [3.25, 6.45, 6.61], [0.66, 10.09, 6.61], [5.18, 9.17, 8.16], [2.59, 7.37, 8.16], [3.23, 9.19, 8.2], [0.64, 7.35, 8.2], [5.18, 6.42, 9.82], [2.59, 10.11, 9.82], [3.22, 6.44, 9.79], [0.63, 10.09, 9.79], [5.18, 9.19, 11.38], [2.59, 7.35, 11.38], [3.23, 9.19, 11.38], [0.64, 7.35, 11.38], [5.18, 6.43, 12.97], [2.59, 10.11, 12.97], [3.23, 6.43, 12.97], [0.64, 10.11, 12.97], [5.18, 9.19, 14.56], [2.59, 7.35, 14.56], [3.23, 9.19, 14.56], [0.64, 7.35, 14.56], [5.18, 6.43, 16.16], [2.59, 10.11, 16.16], [3.23, 6.43, 16.16], [0.64, 10.11, 16.16], [5.18, 9.19, 17.75], [2.59, 7.35, 17.75], [3.23, 9.19, 17.75], [0.64, 7.35, 17.75], [5.18, 6.42, 19.33], [2.6, 10.11, 19.34], [3.23, 6.43, 19.33], [0.64, 10.11, 19.33], [0.0, 9.18, 20.89], [2.58, 7.37, 20.92], [3.23, 9.21, 20.94], [0.64, 7.34, 20.89], [0.01, 6.42, 22.52], [2.58, 10.1, 22.58], [3.24, 6.48, 22.51], [0.64, 10.12, 22.49], [5.05, 9.01, 23.84], [2.5, 7.42, 24.06], [3.23, 9.22, 24.2], [0.66, 7.39, 23.98], [0.87, 0.78, 43.67], [0.72, 2.6, 42.96], [5.06, 4.2, 43.41], [4.01, 9.95, 42.84], [0.38, 6.48, 42.51], [2.45, 3.08, 42.49], [1.39, 8.96, 42.28], [0.42, 10.73, 42.02], [5.08, 1.64, 41.46], [3.68, 7.37, 41.39], [3.04, 9.33, 41.25], [2.07, 0.03, 40.95], [1.35, 5.94, 40.46], [2.99, 2.34, 40.36], [4.66, 10.06, 40.35], [3.97, 4.95, 39.89], [3.02, 6.67, 39.6], [2.39, 8.54, 39.51], [1.05, 3.41, 39.0], [0.4, 5.27, 38.78], [4.64, 7.03, 38.51], [3.98, 1.81, 38.12], [0.41, 9.45, 38.04], [2.03, 6.07, 37.95], [1.37, 0.83, 37.56], [0.42, 2.58, 37.28], [4.97, 4.48, 37.07], [3.63, 10.3, 36.69], [3.0, 1.17, 36.49], [2.05, 2.92, 36.2], [1.39, 8.71, 35.81], [3.01, 5.33, 35.73], [4.62, 1.95, 35.65], [3.96, 7.74, 35.25], [3.01, 9.49, 34.97], [2.38, 0.36, 34.76], [1.04, 6.18, 34.39], [0.41, 8.07, 34.18], [4.64, 9.82, 33.9], [3.98, 4.59, 33.5], [0.41, 1.21, 33.42], [2.03, 8.85, 33.34], [1.37, 3.62, 32.94], [0.42, 5.37, 32.66], [4.97, 7.27, 32.46], [3.63, 2.06, 32.08], [3.0, 3.95, 31.87], [2.05, 5.7, 31.59], [1.39, 0.47, 31.19], [3.01, 8.12, 31.11], [4.62, 4.73, 31.03], [3.96, 10.56, 30.64], [2.99, 1.26, 30.34], [2.34, 3.16, 30.16], [0.99, 9.0, 29.86], [0.4, 10.9, 29.58], [4.64, 1.63, 29.3], [4.03, 7.24, 29.06], [0.35, 4.04, 28.82], [2.04, 0.59, 28.72], [1.4, 6.41, 28.44], [0.43, 8.14, 28.18], [4.95, 10.05, 27.88], [3.34, 4.73, 27.56], [3.05, 6.76, 27.38], [2.1, 8.52, 27.2], [0.72, 4.17, 25.82], [3.05, 10.62, 26.46], [4.64, 7.59, 26.6], [2.92, 2.14, 26.01], [2.63, 4.08, 25.84], [2.7, 6.14, 25.55]], "largest_force_eV_per_A": 0.076}, "notes_on_the_results": {"warnings": ["The joined cell has rearranged, moving an atom of O in PbSb₂O₆ by 1.4 Å, and another search could end elsewhere."]}, "run_times": ["structure search with the learned potential PET-MAD and D3 (168 atoms): 449 s on 16 vCPUs (AMD EPYC).", "r²SCAN+rVV10 potentials and edges of a bulk crystal in our DFT code, 2 runs (4 to 9 atoms): 5 to 6 s each on 16 vCPUs (AMD EPYC, Intel Xeon).", "HSE06 band edges of a bulk crystal in our DFT code, 2 runs (4 to 9 atoms): 9 to 10 s each on 16 vCPUs (AMD EPYC, Intel Xeon).", "r²SCAN+rVV10 relaxation of a slab in our DFT code, 3 runs (72 to 168 atoms): 53 to 610 s each on 16 vCPUs (AMD EPYC, Intel Xeon).", "r²SCAN+rVV10 single point of a slab in our DFT code, 3 runs (72 to 168 atoms): 32 to 180 s each on 16 vCPUs (AMD EPYC)."]}